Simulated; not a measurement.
{"property": "ideal shear strength", "host": "NbAl3", "host_structure": "D0₂₂", "load": "shear on (1 1 0) along [1 -1 0]", "series": ["Ideal strengths of D0₂₂ NbAl3", "The ideal strength of D0₂₂ crystals in shear on (1 1 0) along [1 -1 0]"], "definition": "The crystal's (1 1 0) planes, whose normal is z, are sheared evenly towards [1 -1 0], which is x, with its atoms and the other five stresses relaxed. The ideal strength is the first peak of the true stress against the engineering strain, along a path that keeps the cell's periodicity and the symmetry that the load leaves. It is an upper bound for a crystal with no defects, and real ones usually fail far below it.", "method": "r²SCAN, PBEsol and RPBE each relaxed the crystal and followed its own path, in VASP 6.6.1 (a patched build), in a cell of 4 atoms with 3,087 k-points and Methfessel–Paxton smearing of 0.2 eV. All values are from plane waves to 600 eV and the PAW datasets Nb_sv_GW and Al. Stresses were corrected for the basis's Pulay stress. An optimiser of ours relaxed whatever the load's symmetry leaves free, until what was left should change the stress by about 1% or 0.02 GPa, though a point, even the peak, can be some 6% high where the crystal is about to give way. The highest point was then nudged, within that symmetry, and relaxed again more tightly. A fall of under 2% or 0.12 GPa isn't counted as a peak. The peak is the highest calculated point, so its strain can be off by half a step, and its stress can be about 2% low. The runs had no spin, and at the highest stress a start from parallel moments found no lower state. r²SCAN's path was tested near its highest stress, and further back if it was unstable there. The test took the phonons by finite displacements (Phonopy), at the 8 wavevectors of a supercell of 32 atoms with 128 k-points, and long waves in every direction from the elastic constants under that stress. It misses instabilities at other wavevectors, and any that has healed by that strain. Wavevectors are in the conventional cell's reciprocal vectors. There is no spin–orbit coupling, zero-point motion or temperature.", "known_errors": "On the cases calculated so far, the main method missed its check against published measurements, most of them taken from abstracts or at second hand: a crystal's lowest limit in shear differed from the stress at an indenter's first pop-in by 38% (1.9 GPa) at the median of 22 crystals, and was the higher in 12, and the order was right in 83% of the pairs whose measurements differ by over 30%. In a sample of cases, a finer k-mesh with less smearing moved most peaks by under 1%, but several metals' by up to 7%. Where a curve pauses, the mesh can also decide whether that pause counts as the first peak, and so change the value severalfold. Single points in a second code, our DFT code, on the same structures gave most peak stresses within 2%, and all over 1 GPa within 6%. A metal's first slope is less certain than its peak. ", "peak_stress_GPa": {"r2SCAN": 12.8, "PBEsol": 11.5, "RPBE": 10.8}, "agreement": "The methods span 2 GPa, or 17% of their mean size.", "strain_at_the_peak_percent": {"r2SCAN": 20.2, "PBEsol": 19.0, "RPBE": 19.1}, "how_the_path_ends": {"r2SCAN, PBEsol and RPBE": "The stress passes through a smooth peak."}, "earlier_instability": "In r²SCAN the path becomes unstable at about 18.1% strain and 12.4 GPa, which is 97% of its highest stress, by a soft phonon at q = (0.5, -0.5, 0). Beyond that the crystal would leave this path. It may fail there, or turn into a less symmetric form that carries more, which wasn't followed.", "peak_stress_over_modulus_under_this_load_r2SCAN": 0.154, "unstrained_crystal": {"space_group": "I4/mmm (139)", "conventional_cell_to_which_the_indices_refer": {"r2SCAN": {"a_ang": 3.832, "c_ang": 8.572}, "PBEsol": {"a_ang": 3.825, "c_ang": 8.571}, "RPBE": {"a_ang": 3.874, "c_ang": 8.68}}, "modulus_under_this_load_from_the_elastic_constants_r2SCAN_GPa": 83, "the_same_from_a_parabola_through_the_path's_first_three_points_r2SCAN_GPa": 83, "structure_r2SCAN": {"cell_ang": [[-2.71, -4.286, 0.0], [2.71, -4.286, 0.0], [0.0, 4.286, 2.71]], "atoms_ang": ["Nb 0.000 0.000 0.000", "Al 0.000 -4.286 0.000", "Al -1.355 -2.143 1.355", "Al 1.355 -2.143 1.355"]}}, "path_r2SCAN": {"columns": ["strain_percent", "stress_GPa", "energy_meV_per_atom", "volume_change_percent", "strain_along_z_percent", "the_Nb–Al_bond_that_stretches_most_ang"], "rows": ["0.0 | 0.0 | 0.0 | 0.0 | 0.0 | 2.875", "1.4 | 1.16 | 0.8 | 0.0 | 0.0 | 2.885", "3.5 | 2.9 | 5.0 | 0.0 | 0.0 | 2.901", "7.0 | 5.74 | 19.9 | 0.1 | 0.0 | 2.93", "10.5 | 8.38 | 44.4 | 0.3 | -0.1 | 2.962", "14.0 | 10.6 | 77.4 | 0.5 | -0.1 | 2.996", "17.5 | 12.3 | 117.5 | 0.8 | -0.3 | 3.03", "19.2 | 12.7 | 139.3 | 1.0 | -0.4 | 3.046", "20.2 | 12.8 | 151.1 | 1.1 | -0.4 | 3.055", "21.0 | 12.7 | 161.6 | 1.2 | -0.5 | 3.063", "21.9 | 12.6 | 172.8 | 1.2 | -0.5 | 3.071", "22.8 | 12.1 | 183.4 | 1.3 | -0.7 | 3.078", "24.5 | 11.0 | 203.4 | 1.5 | -1.0 | 3.094"]}, "tests_of_stability_r2SCAN": {"columns": ["strain_percent", "lowest_phonon", "stiffness_of_the_softest_long_wave_GPa"], "rows": ["14.0 | 3.35 THz at q = (0, 0, 1) | 55.7", "17.5 | 1.42 THz at q = (0.5, -0.5, 0) | 35.2", "19.2 | 1.87i THz at q = (0.5, -0.5, 0) | 17.3"]}, "path_PBEsol_strain_percent_and_stress_GPa": "0.0 0.0; 1.4 1.1; 3.5 2.73; 7.0 5.4; 10.5 7.87; 14.0 9.9; 17.5 11.3; 19.0 11.5; 21.0 11.2; 24.5 9.34", "path_RPBE_strain_percent_and_stress_GPa": "0.0 0.0; 1.4 1.03; 3.5 2.57; 7.0 5.08; 10.5 7.39; 14.0 9.29; 17.5 10.6; 19.1 10.8; 21.0 10.5; 24.5 8.77", "at_the_highest_stress_r2SCAN": {"space_group": "C2/m (12)", "stresses_xx_yy_zz_yz_xz_xy_GPa_tension_positive": [-0.01, 0.0, 0.0, 0.0, 12.8, 0.0], "bonds_in_the_cell_with_their_lengths_unstrained_and_here_ang": ["4 Nb–Al: 2.87 to 3.05", "4 Al–Al: 2.87 to 3.02", "2 Nb–Al: 2.71 to 2.75", "2 Al–Al: 2.71 to 2.75", "2 Nb–Al: 2.71 to 2.70", "2 Al–Al: 2.71 to 2.70", "4 Al–Al: 2.87 to 2.80", "4 Nb–Al: 2.87 to 2.76"], "structure": {"cell_ang": [[-2.701, -4.363, 0.0], [2.701, -4.363, 0.0], [0.547, 4.363, 2.699]], "atoms_ang": ["Nb 0.000 0.000 0.000", "Al 0.000 -4.363 0.000", "Al -1.077 -2.155 1.349", "Al 1.624 -2.208 1.349"]}}, "run_times": ["r²SCAN relaxation of the crystal, in VASP (4 atoms): 722 s on 16 vCPUs (Intel Xeon).", "r²SCAN relaxations along the path, in VASP, 4 runs (4 atoms): 783 to 1,271 s each on 16 vCPUs (AMD EPYC, Intel Xeon).", "r²SCAN single point at the peak, and a trial of moments, in VASP (4 atoms): 913 s on 16 vCPUs (AMD EPYC).", "r²SCAN phonons and stiffness of the unstrained crystal, in VASP (32 atoms): 5,126 s on 32 vCPUs (AMD EPYC).", "r²SCAN phonons and stiffness of the strained crystal, in VASP, 3 runs (32 atoms): 6,346 to 7,915 s each on 32 vCPUs (AMD EPYC).", "PBEsol relaxation of the crystal, in VASP (4 atoms): 96 s on 16 vCPUs (AMD EPYC).", "PBEsol relaxations along the path, in VASP (4 atoms): 929 s on 16 vCPUs (AMD EPYC).", "RPBE relaxation of the crystal, in VASP (4 atoms): 73 s on 16 vCPUs (AMD EPYC).", "RPBE relaxations along the path, in VASP (4 atoms): 1,148 s on 16 vCPUs (AMD EPYC)."]}